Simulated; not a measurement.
{"formula": "AgSb6Te10", "space_group": "R-3m", "property": "orbital make-up of the electronic states", "method": {"name": "r²SCAN+rVV10, with Löwdin's projections of the states", "program": "our DFT code", "known_error": "In our tests on 61 crystals, our DFT code and VASP agreed within 0.05 eV on a centre and 1 point on a share nine times in ten, but another choice of orbitals often changes a share by 10 to 60% of itself, and typically moves a centre by 0.1 eV, or by 0.3 for an early metal's d and 0.7 for a metal's p."}, "notes": ["Our DFT code projects the states on free atoms' orbitals, made orthogonal by Löwdin's method, and our own script averages over energy, so counts and shares are approximate.", "A shell's centre is the mean energy of the middle 80% of its filled states, over all its element's atoms, and its marks are the means around their 10% and 90% points. Its count includes its share of the bonds, so a formally empty shell has one too.", "Energies are from the Fermi level, and states are counted down to −12 eV, or −17 for Sb 5s, Sb 5p, Te 5s and Te 5p. A shell may have gaps between its marks, so its centre is a mean and needn't be a level. Weight in a distant band can pull a mark far out, and the centre too.", "Densities of states are of both spins, and are converged to about 5%, except beside narrow peaks and in dips. Those at the Fermi level are averaged over about 0.1 eV, so beside a steep edge they take in its tail.", "The rest of the states lies in shells that aren't named, such as most elements' outer s, or in no orbital, as between the atoms. Most metals' empty p shells aren't projected on, so their neighbours' counts and shares take in part of that weight.", "These states are calculated without spin–orbit coupling, which would split Sb 5p and Te 5p."], "values": {"filled_shells": {"Ag 4d": {"electrons_per_atom": 9.8, "centre_eV": -4.3, "lower_mark_eV": -5.0, "upper_mark_eV": -3.1}, "Sb 5s": {"electrons_per_atom": 1.9, "centre_eV": -9.06, "lower_mark_eV": -12.5, "upper_mark_eV": -2.2}, "Sb 5p": {"electrons_per_atom": 2.8, "centre_eV": null, "lower_mark_eV": null, "upper_mark_eV": -1.9}, "Te 5s": {"electrons_per_atom": 1.9, "centre_eV": -11.21, "lower_mark_eV": -12.7, "upper_mark_eV": -6.9}, "Te 5p": {"electrons_per_atom": 4.3, "centre_eV": -2.74, "lower_mark_eV": -5.9, "upper_mark_eV": -0.7}}, "states_at_the_fermi_level_per_eV_per_atom": 0.27, "mean_states_per_eV_per_atom_in_ranges_from_the_fermi_level": {"−1.5 to 0 eV": 0.58, "−0.3 to 0 eV": 0.25, "0 to 0.3 eV": 0.2, "0 to 1.5 eV": 0.35}, "shares_at_the_fermi_level_percent": {"Te 5p": 73, "Sb 5s": 13, "Sb 5p": 6, "Ag 4d": 4, "Te 5s": 1, "the rest": 2}, "states_at_the_fermi_level_per_eV_per_atom_of_its_element": {"Ag 4d": 0.2, "Sb 5s": 0.1, "Sb 5p": 0.048, "Te 5s": 0.006, "Te 5p": 0.34}}, "structure": {"cell": {"a": 4.257, "c": 102.776}, "sites": [["Ag", "3a", 0, 0, 0], ["Sb", "6c", 0, 0, 0.2365], ["Sb", "6c", 0, 0, 0.299], ["Sb", "6c", 0, 0, 0.4689], ["Te", "6c", 0, 0, 0.0511], ["Te", "6c", 0, 0, 0.1162], ["Te", "6c", 0, 0, 0.1811], ["Te", "6c", 0, 0, 0.3491], ["Te", "6c", 0, 0, 0.4135]], "relaxed_in": "r²SCAN+rVV10", "starting_structure": "a guess, made by putting other elements into another crystal's structure, and relaxing or resizing it with learned potentials"}, "ground_state": {"method": "r²SCAN+rVV10", "program": "our DFT code", "energy_above_hull_meV_per_atom": 0, "magnetic_order": "none"}, "notes_on_the_results": {"notes": ["Part of Sb 5p lies far down, among the s bands, which pull its lower mark down to −9.5 eV, and can pull its centre too, which comes out at −4.00 eV, so neither is given as a value.", "Within 1.5 eV of the Fermi level the density of states, per eV and atom and averaged over about 0.1 eV, is highest (0.85) at the upper end of that range. Unaveraged, it is under 0.002, as in a gap or a very light band, from about +0.29 to +0.64 eV.", "The remaining notes are on the crystal's structure and ground state.", "The ground state's Fermi level lies about 0.3 eV below a gap of about 0.4 eV, with 1 hole between them for every 17 atoms."]}, "run_times": {"this_property": ["Our DFT code, r²SCAN+rVV10 single point with density of states (17 atoms, 10×10×10 k-mesh, 18×18×18 k-mesh for the density of states): 4.3 min on 16 vCPUs (AMD EPYC)."]}}